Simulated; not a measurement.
{"property": "binding of a point defect to a dislocation", "host": "W", "host_structure": "bcc", "dislocation": "1/2⟨111⟩ screw dislocation", "burgers_vector": "1/2⟨111⟩, 2.73 Å long", "line": "⟨111⟩", "defect": "Mo in place of W", "series": ["Substitutes for W, and its vacancy, at the 1/2⟨111⟩ screw dislocation in W, by defect", "Mo in place of W at the dislocations of W, by dislocation", "Substitutional Mo at the 1/2⟨111⟩ screw dislocation in bcc elements, by host"], "definition": "The defect's energy in the perfect crystal less that at its best place found at the core, each over the same cell without it, so that a positive value means attraction. The defect is defined by the atoms added and removed, and may take any shape.", "cell": "A periodic cell of 693 atoms, 8.2 Å long along the line, has two straight dislocations of opposite sign. Each lies 24 Å from the nearest other, and the cell was strained to cancel its mean normal stresses across the line, which leaves shear stresses of up to 0.2 GPa. One dislocation takes the defect.", "method": "Plane-wave PAW DFT in our DFT code, at 0 K, with no vibrations or spin–orbit coupling. Every run has a cutoff of 330 eV (the middle of its fade, and below the program's default for many elements), with our DFT code's larger frozen core for W, and Gaussian smearing of 0.25 eV. PBEsol relaxed the structures, at its own lattice. The values in r²SCAN and RPBE are single points on those, scaled to each one's own volume. Each supercell's energy follows our DFT code's search for lower electronic states, magnetic ones included. The reference is a perfect supercell of 216 atoms with the same length along the line. Forces are under 0.02 eV/Å, with the atoms over 11 Å across the line from the defect held, on a 1×1×2 k-mesh that is shifted by a quarter step. Half-shifted meshes of 2×2×8 and 3×3×8 in the two cells, run from the same moments with no new search, change PBEsol's binding by +0.00 eV, which is added to each method's value. They also decide between places within 0.08 eV.", "search": "At the core the learned potential PET-MAD made 22 relaxations, from unlike sites and from random leaps. DFT relaxed 4 structures: the lowest of those and some sites picked for their strain or bonding. The perfect crystal was searched likewise, with 1 in DFT.", "known_errors": "This kind of calculation narrowly missed its check against measurements. r²SCAN gave 9 of 13 bindings within a factor of 1.5 (median error 18%), while H in Al, N in Fe, O in Ta and Ag in Al were 36 to 70% too weak. Differences between like cases had 13 of 16 signs right, but a median error of 53%, where 50% was allowed. That covers only the hosts Al, Fe, Ni, Cu, Ag, Ta and W. In a test with embedded-atom potentials, this cell bound a vacancy 0% more strongly in W and 6% more strongly in Fe than a cell over twice as wide. In 5 DFT repeats, a line at least half as long again changed the binding by 0.015 eV (3%) on average. In 11 random cases, a search twice as wide and from another seed changed none by over 0.03 eV (3%). On nine bindings in Al, Cu, Mo and W, eight of them in smaller cells, r²SCAN in VASP differed by 0.012 eV (2%) on average, and by at most 0.035 eV (9%). On 27 in Al, Nb and Ta it differed by 0.029 eV (4%) on average, and most for Fe, whose moments differed too: by 0.12 eV (14%) in Ta, and by 0.23 eV in Nb, where our DFT code found no binding. In 58 tests of r²SCAN, PBEsol and RPBE on small cells, these settings gave forces within 0.5% of those at 600 eV with the default cores.", "binding_energy_eV": {"PBEsol": 0.05, "r²SCAN": 0.05, "RPBE": 0.05}, "agreement": "All find attraction. They span 0.00 eV, or 0% of their mean size.", "by_place": {"about": "PBEsol's binding at each unlike place that it relaxed, on the relaxations' mesh, plus the finer meshes' change of the best place's binding. So the other rows can be 0.1 eV off.", "columns": ["x from the core's middle (Å)", "y", "the clean site's volume (% over the crystal's)", "nearest atoms", "binding (eV)"], "rows": [[0.0, 1.5, 3.4, "12 W at 2.66–3.22 Å", 0.05], [2.6, 1.5, 1.4, "12 W at 2.66–3.20 Å", 0.04], [-12.9, -12.0, 0.1, "14 W at 2.73–3.16 Å", 0.0, "between the dislocations"], [-14.2, -9.7, 0.1, "14 W at 2.72–3.17 Å", 0.0]]}, "structures_in_PBEsol": {"about": "Of the main states. Atoms are given in Å from the guest, with z along the line, and at the core y normal to {110}. The crystal's nearest neighbours are 2.73 Å apart. A Löwdin charge depends on its basis, and suits only a comparison of the two places.", "clean_core": {"atoms_unlike_the_crystal's_by_common_neighbour_analysis_in_2.73_ang_of_line": {"other": 3}}, "at_the_core": {"ang_from_the_core's_middle": 1.5, "clean_site's_Voronoi_volume_percent_over_the_crystal's": 3.4, "nearest_atoms": "12 W at 2.66–3.22 Å", "ang_off_its_site": 0.0, "host_atoms_that_moved_over_0.3_bonds": 0, "Lowdin_charge_e": 0.12, "moment_added_to_the_cell_muB": 0.0, "atoms": ["Mo 0.00 0.00 0.00", "W -2.62 -0.01 -0.45", "W 2.63 -0.01 0.44", "W 0.00 0.00 2.73", "W 0.00 0.00 -2.73", "W 1.32 -2.29 0.89", "W -1.31 -2.29 -0.90", "W -1.30 2.23 1.06", "W 1.30 2.23 -1.07", "W 1.30 2.23 1.66", "W -1.30 2.23 -1.67", "W -1.32 -2.29 1.83", "W 1.32 -2.29 -1.84", "W -2.63 -0.01 2.28", "W 2.63 -0.01 -2.29"]}, "in_the_perfect_crystal": {"nearest_atoms": "14 W at 2.73–3.15 Å", "ang_off_its_site": 0.0, "host_atoms_that_moved_over_0.3_bonds": 0, "Lowdin_charge_e": 0.15, "moment_added_to_the_cell_muB": 0.0, "atoms": ["Mo 0.00 0.00 0.00", "W -1.29 -2.23 0.91", "W 1.29 -2.23 -0.91", "W -2.57 0.00 -0.91", "W 2.57 0.00 0.91", "W 1.29 2.23 -0.91", "W -1.29 2.23 0.91", "W 0.00 0.00 -2.73", "W 0.00 0.00 2.73", "W 1.29 -2.23 1.82", "W -1.29 -2.23 -1.82", "W -2.58 0.00 1.82", "W -1.29 2.23 -1.82", "W 2.58 0.00 -1.82", "W 1.29 2.23 1.82"]}}, "run_times": ["PBEsol relaxation of the host alone in the dipole's cell, with a search for lower electronic states, in our DFT code (693 atoms): 180 s on one H200.", "a search of a defect's sites and shapes, with the learned potential PET-MAD, 2 runs (216 to 693 atoms): 77 to 84 s each on 16 vCPUs (AMD EPYC).", "PBEsol relaxation of the defect in the dipole's cell, with a search for lower electronic states, in our DFT code (693 atoms): 177 s on one H200.", "PBEsol relaxation of the defect in the dipole's cell, with a search for lower electronic states, in our DFT code, 3 runs (693 atoms): 163 to 171 s each on one H100.", "PBEsol single point of the host alone in the dipole's cell, on a finer mesh, in our DFT code (693 atoms): 131 s on one H100.", "PBEsol single point of the defect in the dipole's cell, on a finer mesh, in our DFT code, 3 runs (693 atoms): 108 to 110 s each on one H200.", "r²SCAN single point of the defect in the dipole's cell, with a search for lower electronic states, in our DFT code (693 atoms): 263 s on one H200.", "r²SCAN single point of the host alone in the dipole's cell, with a search for lower electronic states, in our DFT code (693 atoms): 254 s on one H200.", "RPBE single point of the defect in the dipole's cell, with a search for lower electronic states, in our DFT code (693 atoms): 147 s on one H200.", "RPBE single point of the host alone in the dipole's cell, with a search for lower electronic states, in our DFT code (693 atoms): 140 s on one H200.", "PBEsol relaxation of the host alone in the perfect supercell, with a search for lower electronic states, in our DFT code (216 atoms): 1,036 s on 8 vCPUs (AMD EPYC).", "PBEsol relaxation of the defect in the perfect supercell, with a search for lower electronic states, in our DFT code (216 atoms): 1,102 s on 8 vCPUs (AMD EPYC).", "PBEsol single point of the host alone in the perfect supercell, on a finer mesh, in our DFT code (216 atoms): 25 s on one H200.", "PBEsol single point of the defect in the perfect supercell, on a finer mesh, in our DFT code (216 atoms): 24 s on one H200.", "r²SCAN single point of the defect in the perfect supercell, with a search for lower electronic states, in our DFT code (216 atoms): 1,737 s on 8 vCPUs (AMD EPYC).", "r²SCAN single point of the host alone in the perfect supercell, with a search for lower electronic states, in our DFT code (216 atoms): 1,299 s on 8 vCPUs (AMD EPYC).", "RPBE single point of the defect in the perfect supercell, with a search for lower electronic states, in our DFT code (216 atoms): 1,020 s on 8 vCPUs (AMD EPYC).", "RPBE single point of the host alone in the perfect supercell, with a search for lower electronic states, in our DFT code (216 atoms): 767 s on 8 vCPUs (AMD EPYC)."]}